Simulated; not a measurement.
{"formula": "InSiTe", "space_group": "R-3m", "property": "Bader charges", "method": {"name": "r²SCAN+rVV10, with Bader's analysis of the density", "program": "our DFT code", "known_error": "In our tests on over 100 crystals, our DFT code's and VASP's mean charges of an element differed by 0.01 e in the median, and by about 0.3 e at most, in perchlorates, where our DFT code's match a calculation with all the electrons."}, "notes": ["A Bader charge is not an oxidation state: in a salt it's usually smaller, and in an alloy it also counts how the atoms share the space.", "Our own script averages the atoms' charges, and gives any maximum of the density on a bond between two like atoms of a non-metal or metalloid to those atoms.", "The values leave out spin–orbit coupling.", "The remaining notes are on the crystal's structure and ground state.", "Without spin–orbit coupling, a narrow gap in r²SCAN+rVV10 of a compound of Sb, Te, Hg or Tl can be too wide as well as too narrow.", "With spin–orbit coupling a gap in r²SCAN+rVV10 is usually too narrow, so it needn't be nearer the real one than the gap without."], "caution": "The crystal's structure or ground state is in some doubt; see the notes after the results.", "structure": {"cell": {"a": 4.104, "c": 36.788}, "sites": [["In", "6c", 0, 0, 0.2463], ["Si", "6c", 0, 0, 0.1761], ["Te", "6c", 0, 0, 0.3799]], "relaxed_in": "r²SCAN+rVV10", "starting_structure": "a guess, made by putting other elements into a structure that a learned potential had relaxed, and scaling its cell"}, "values": {"mean_charges_e": {"In": 0.63, "Si": -0.07, "Te": -0.56}, "mean_basin_volumes_Å3": {"In": 24.2, "Si": 24.4, "Te": 40.8}}, "ground_state": {"method": "r²SCAN+rVV10", "program": "our DFT code", "energy_above_hull_meV_per_atom": 100, "magnetic_order": "none"}, "notes_on_the_results": {"notes": ["The remaining notes are on the crystal's structure and ground state.", "The crystal's relaxation moved far from the starting structure."]}, "run_times": {"this_property": ["Our DFT code, r²SCAN+rVV10 single point with Bader charges (6 atoms, 256 k-points): 13 s on 4 vCPUs (AMD EPYC)."]}}